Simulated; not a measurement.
{"formula": "Lu5Os2O12", "space_group": "C2/m", "property": "altermagnetism and spin splitting", "method": {"name": "r²SCAN", "program": "dft", "known_error": "Its classing of a given order agreed with a second analysis for all 137 antiferromagnets in our tests, so it is as sure as the calculated order and structure."}, "notes": ["The values leave out spin–orbit coupling.", "The remaining notes are on the crystal's structure and ground state.", "The magnetic orders were compared without spin–orbit coupling, which is strong on Os, and can change which is lowest.", "r²SCAN can choose the wrong magnetic order, or give one to a crystal that really has none."], "caution": "The crystal's structure or ground state is in some doubt; see the notes after the results.", "values": {"is_altermagnet": false, "largest_spin_moment_within_a_sphere_μB": 0.7}, "structure": {"cell": {"a": 12.229, "b": 5.568, "c": 7.308, "beta": 107.65}, "sites": [["Lu", "2a", 0, 0, 0], ["Lu", "4i", 0.3, 0, 0.14], ["Lu", "4i", 0.3117, 0, 0.6737], ["Os", "4h", 0, 0.2208, 0.5], ["O", "4i", 0.0026, 0, 0.2934], ["O", "4i", 0.4993, 0, 0.3207], ["O", "8j", 0.1524, 0.2522, 0.0714], ["O", "8j", 0.1677, 0.2525, 0.5882]], "relaxed_in": "r²SCAN", "starting_structure": "a guess, made by putting other elements into another crystal's structure, and relaxing or resizing it with learned potentials"}, "ground_state": {"method": "r²SCAN", "program": "dft", "energy_above_hull_meV_per_atom": 0, "magnetic_order": "antiferromagnetic"}, "notes_on_the_results": {"notes": ["In the calculated order, spins are parallel out to 2.46 Å, and opposed in all of the Os–Os pairs at 3.11 Å. The real crystal's pattern can be another.", "It isn't an altermagnet, since a translation takes one spin's atoms to the other's, which makes the two spins' bands the same at every k-point. None of the orders that were searched is one.", "The remaining notes are on the crystal's structure and ground state.", "The ground state's band edges weren't searched for again with spin–orbit coupling, so its gap with that may be too wide.", "Without a U, the gap in r²SCAN of a compound with moments on an open d shell can be several times too narrow."]}}